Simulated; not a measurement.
{"formula": "Ca2YSbO6", "space_group": "Pc", "property": "band gap", "method": {"name": "HSE06, without phonons or spin–orbit coupling, but for the values that name the coupling", "program": "dft", "known_error": "In our tests on crystals other than halides to which it gave 4 to 6 eV, HSE06 missed 14 measured band gaps by 0.4 eV on average, nearly always too narrow, and 28 edges of absorption by as much, either way."}, "notes": ["The change that spin–orbit coupling makes to the gap is from HSE06 made self-consistent with it.", "Coordinates of k are in the reciprocal axes of the conventional cell."], "values": {"band_gap_eV": 5.76, "gap_type": "indirect", "valence_top_at": "zone-boundary point k = (0.5, 0, 0)", "conduction_bottom_at": "Γ", "least_direct_gap_eV": 5.95, "least_direct_gap_at": "Γ", "band_gap_with_spin_orbit_eV": 5.76, "least_direct_gap_with_spin_orbit_eV": 5.95}, "structure": {"cell": {"a": 5.541, "b": 5.836, "c": 9.735, "beta": 124.14}, "sites": [["Ca", "2a", 0, 0.198, 0], ["Ca", "2a", 0.2304, 0.245, 0.7466], ["Y", "2a", 0.4531, 0.3133, 0.4886], ["Sb", "2a", 0.7325, 0.2456, 0.2478], ["O", "2a", 0.0873, 0.0751, 0.3083], ["O", "2a", 0.393, 0.4288, 0.1975], ["O", "2a", 0.5012, 0.046, 0.6716], ["O", "2a", 0.6217, 0.318, 0.0194], ["O", "2a", 0.8208, 0.1857, 0.4749], ["O", "2a", 0.9948, 0.4793, 0.8285]], "relaxed_in": "r²SCAN", "starting_structure": "a guess, made by putting other elements into another crystal's structure, and relaxing or resizing it with learned potentials"}, "ground_state": {"method": "r²SCAN", "program": "dft", "energy_above_hull_meV_per_atom": 13, "band_gap_eV": 4.73, "band_gap_with_spin_orbit_eV": 4.73, "magnetic_order": "none"}, "notes_on_the_results": {"notes": ["The remaining notes are on the crystal's structure and ground state.", "The crystal lies 13 meV per atom above another structure of this formula, one from our own calculations in space group P2_1/c."]}, "run_times": {"this_property": ["HSE06 single point with band energies, 2 runs (20 atoms): 16 s (18 k-points, bands at 1 k-point) and 25 s (24 k-points, bands at 5 k-points) on 16 vCPUs (AMD EPYC).", "HSE06+SOC single point with band energies (20 atoms, 18 k-points, bands at 1 k-point): 63 s on 32 vCPUs (AMD EPYC).", "Together these used 45 vCPU-minutes."]}}